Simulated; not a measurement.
{"series": "The size of Mo on a site of Al in crystals with a gap, at the charge +1", "what_changes": "the host", "about": "These values are gathered from the members' own records, and the series may have further members that aren't given here. A pair of members is compared in the methods that have both. The methods disagree on it if two put it in opposite orders, each by more than any stated margin, and it's otherwise too close to tell if one is within that margin. Signs are counted likewise. A percentage is null where the mean size is within the margin. Agreement between methods doesn't show that they're right.", "quantities": [{"quantity": "the relaxation volume with the Fermi level tied to the conduction band's edge, in Å³", "methods_and_checks": ["Plane-wave PAW DFT, from supercells' stresses, with each method on its own lattice. Against measurements, and as a share of their mean size, HSE06 missed the volumes of 12 dopants in Si, Ge, GaAs and diamond by 20% on average, the pressure shifts of 16 levels in Si, Ge, GaAs and InP by 19%, and the traceless dipoles of 6 defects in Si and diamond by 26%, with every clear sign right. Most of those levels' shifts are largely the band's own. No other host was checked, and so no oxide or nitride."], "members": [{"member": "wurtzite AlN", "HSE06": 12.1, "DD-r²SCAN": 12.3, "r²SCAN": 12.3}, {"member": "α-Al2O3", "HSE06": 16.2, "DD-r²SCAN": 16.1, "r²SCAN": 16.3}], "agreement": {"margin": 0.7, "all methods": {"on_each_member's_sign": {"agree": 2, "disagree": 0}, "on_each_pair's_order": {"agree": 1, "disagree": 0}}, "DD-r²SCAN against HSE06": {"on_each_member's_sign": {"agree": 2, "disagree": 0}, "on_each_pair's_order": {"agree": 1, "disagree": 0}, "mean_difference": 0.05, "mean_absolute_difference_as_percent_of_the_mean_size": 1.1, "mean_absolute_difference_in_changes_between_members_as_percent_of_their_mean_size": 7.3}, "r²SCAN against HSE06": {"on_each_member's_sign": {"agree": 2, "disagree": 0}, "on_each_pair's_order": {"agree": 1, "disagree": 0}, "mean_difference": 0.15, "mean_absolute_difference_as_percent_of_the_mean_size": 1.1, "mean_absolute_difference_in_changes_between_members_as_percent_of_their_mean_size": 2.4}}}]}